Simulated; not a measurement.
{"formula": "MgIrGa4", "space_group": "Pmma", "property": "Bader charges", "method": {"name": "r²SCAN, with Bader's analysis of the density", "program": "our DFT code", "known_error": "In our tests on over 100 crystals, our DFT code's and VASP's mean charges of an element differed by 0.01 e in the median, and by about 0.3 e at most, in perchlorates, where our DFT code's match a calculation with all the electrons."}, "notes": ["Sites are numbered by element in the order of the structure's list, and are given only where an element's atoms differ by 0.05 e or more.", "A Bader charge is not an oxidation state: in a salt it's usually smaller, and in an alloy it also counts how the atoms share the space.", "Our own script averages the atoms' charges, and gives any maximum of the density on a bond between two like atoms of a non-metal or metalloid to those atoms.", "Electrons between the atoms, as in an electride, count as an atom's unless the density has a maximum there.", "The values leave out spin–orbit coupling."], "structure": {"cell": {"a": 8.049, "b": 3.847, "c": 6.634}, "sites": [["Mg", "2e", 0.25, 0, 0.4057], ["Ir", "2e", 0.25, 0, 0.8031], ["Ga", "2a", 0, 0, 0], ["Ga", "2f", 0.25, 0.5, 0.0801], ["Ga", "4j", 0.0571, 0.5, 0.6814]], "relaxed_in": "r²SCAN", "starting_structure": "a guess, made by putting other elements into a known structure and scaling its cell"}, "values": {"mean_charges_e": {"Mg": 1.59, "Ir": -1.66, "Ga": 0.02}, "charges_of_unlike_sites_e": {"Ga1": 0.35, "Ga2": -0.28, "Ga3": 0.0}, "mean_basin_volumes_Å3": {"Mg": 7.0, "Ir": 23.4, "Ga": 18.1}}, "ground_state": {"method": "r²SCAN", "program": "our DFT code", "energy_above_hull_meV_per_atom": 36, "magnetic_order": "none"}, "run_times": {"this_property": ["Our DFT code, r²SCAN single point with Bader charges (12 atoms, 420 k-points): 65 s on 4 vCPUs (AMD EPYC)."]}}